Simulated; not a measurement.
{"material": "F-43m BAs(111)B on P2₁/m PbTi₃O₇(001)", "family": "junctions of semiconductors and insulators", "design": {"substrate": "PbTi3O7", "film": "BAs", "fit": 1}, "method": "One abrupt interface between two stoichiometric slabs in vacuum, at 0 K, with the film strained to the substrate. Indices are on the axes of each space group's standard setting. Each crystal was relaxed beforehand in r²SCAN+rVV10 in VASP. The learned potential PET-MAD ranked its faces and endings, and with D3 chose the arrangement, and but for magnetic metals and some other magnets set the film's thinning and inner displacements and each slab's far face, which DFT holds as they are. r²SCAN+rVV10 in our DFT code (PAW, 480 eV, dipole correction) relaxed up to 6 Å on each side of the interface, and the same atoms of each slab alone, for up to three pairs of endings. The values are those of the pair with the highest work of separation less the cost of its two cuts, which is the potential's less what the bare slabs gain in DFT. Band edges are those of the unstrained bulk crystals in HSE06, plus any spin–orbit shift from r²SCAN in VASP, lined up by the atoms' potentials in each slab's middle, and followed to the interface along any field there.", "check_against_measurements": {"summary": "The valence offsets were compared with published measurements on 103 pairs, whatever face was measured, and the conduction offsets on 40, many of them derived from measured gaps. They were 0.91 and 0.93 eV off (root mean square). Half of the valence offsets were within 0.38 eV, but 19 missed by over 1 eV, and the worst by 3.9 eV. Sorted afterwards, those with a face that is said to be made neutral by a partly filled plane, or with a warning of a field, did no better than predicting no change, and those with a gap of over 6 eV were about 1.2 eV off. The work and the dipole are unchecked. About a fifth of the library was added after this comparison: most of its magnets, ordered alloys and semimetals, every crystal of over 24 atoms, and those with Pr, Nd or a noble gas.", "properties": {"valence offset": {"bar": "missed, with a mean error in a change of 0.92 eV, against a bar of 0.35 and 1.76 for predicting no change", "least_change_taken_as_resolved": "0.95 eV"}, "conduction offset": {"bar": "missed, with a mean error in a change of 0.70 eV, against a bar of 0.35 and 1.42 for predicting no change", "least_change_taken_as_resolved": "0.95 eV"}}}, "known_limit": "Our DFT code often warns that a k-mesh, which is shifted off Γ, lacks the crystal's symmetry. For 107 bulk crystals with that warning, the HSE06 gaps were within 0.1 eV of VASP's. Its effect on the slabs is untested.", "warnings": ["Nothing tests how far the two crystals would react in time, or whether this interface could be grown. Other faces, endings or oxygen contents can give very different values."], "caution": "Some of these results are doubtful; see the notes after them.", "substrate": {"formula": "PbTi3O7", "space_group": "P2_1/m", "lattice_lengths_A": [6.585, 3.808, 10.722], "face": "(001)", "cells_in_the_ending": 1, "outer_planes_before_relaxing": "PbO, TiO at 0.9 Å, O at 1.3 Å, O₂ at 2.5 Å", "on_the_relaxed_bare_face": "each element's outermost atom lies at a depth of 0.0 Å for O, 0.2 Å for Pb and 1.2 Å for Ti", "hse06_gap_eV": 3.29, "r2scan_rvv10_gap_without_spin_orbit_coupling_eV": 2.32, "spin_orbit_coupling_included": true, "bare_ionisation_energy_eV": 6.09, "bare_electron_affinity_eV": 2.8}, "film": {"formula": "BAs", "space_group": "F-43m", "lattice_lengths_A": [4.78, 4.78, 4.78], "face": "(111)B", "cells_in_the_ending": 4, "outer_planes_before_relaxing": "B, As₄ at 2.1 Å, B₄ at 2.8 Å", "on_the_relaxed_bare_face": "each element's outermost atom lies at a depth of 0.0 Å for B and 0.5 Å for As", "note": "The lattice lengths are the unstrained crystal's, and the bare levels the strained film's.", "hse06_gap_eV": 1.75, "r2scan_rvv10_gap_without_spin_orbit_coupling_eV": 1.34, "spin_orbit_coupling_included": true, "bare_ionisation_energy_eV": 5.12, "bare_electron_affinity_eV": 3.37}, "fit": "8 cells of BAs(111)B on 3 of PbTi₃O₇(001), with [10-1] along [100], in 75.2 Å² and 260 atoms; the film is strained by −2.4% and −2.6% in the plane and +0.6% along its normal", "values": {"valence_offset_eV": 2.65, "conduction_offset_eV": 1.12, "work_of_separation_J_per_m2": 1.2, "shortest_distance_across_A": 1.36, "interface_dipole_eV": 1.69, "alignment": "staggered (type II), with the lower conduction edge in PbTi₃O₇ and the higher valence edge in BAs"}, "standard_errors": {"valence_offset_eV": 0.07, "conduction_offset_eV": 0.07, "interface_dipole_eV": 0.07}, "definitions": {"valence_offset_eV": "The film's valence edge less the substrate's.", "conduction_offset_eV": "The film's conduction edge less the substrate's.", "work_of_separation_J_per_m2": "The energy to part the interface into two relaxed slabs, with the film still strained.", "shortest_distance_across_A": "The shortest distance between an atom of the substrate and one of the film.", "interface_dipole_eV": "How far joining raises the film's levels against the substrate's, from where a common vacuum level puts them.", "standard_errors": "Rough allowances for tied endings, a field in a slab, charge in r²SCAN's bands or a semimetal's gap on the k-mesh. They aren't statistical, and leave out the method's own error."}, "search": ["the learned potential PET-MAD, with D3's dispersion, relaxed 32 placings of 4 pairs of endings, and has a work of separation of 1.29 J/m² for this one", "PbTi₃O₇ ends, before relaxing and in one cell of its face, in PbO, TiO at 0.9 Å, O at 1.3 Å, O₂ at 2.5 Å", "BAs(111)B is made neutral by a partly filled outer plane, and ends, before relaxing and in 4 cells of its face, in B, As₄ at 2.1 Å, B₄ at 2.8 Å"], "other_endings": ["in the same DFT with PbTi₃O₇ ending in O, TiO at 0.8 Å, O at 1.0 Å, Ti at 1.6 Å, which ranks 0.17 J/m² behind: valence offset +2.69 eV, conduction offset +1.16 eV, dipole +0.63 eV and work of separation 1.04 J/m², with a bare ionisation energy of 7.18 eV for PbTi₃O₇ and B–O nearest across (its joined cell's furthest atom, of B, moved 0.73 Å; less sure, for a field in a slab, charge in r²SCAN's own bands, states deep in a bare slab's gap and a rearranged bare slab)", "in the same DFT with BAs ending in As₃, B₄ at 0.7 Å, As₄ at 2.8 Å, which ranks 0.55 J/m² behind: valence offset +2.15 eV, conduction offset +0.62 eV, dipole +1.71 eV and work of separation 0.49 J/m², with a bare ionisation energy of 5.64 eV for BAs and As–O nearest across (its joined cell's furthest atom, of O, moved 2.47 Å; less sure, for a field in a slab, next to no gap in the joined cell, states deep in a bare slab's gap and a rearranged joined cell)"], "bonding": "shortest distance across 1.36 Å (B–O, the film's atom first); contacts within 1.17 times their covalent radii and 0.7 Å of both atoms' shortest: B–O 2.7 per nm² at 1.36 Å, As–Pb 1.3 per nm² at 3.03 Å", "structure": {"cell_A": [[0.0, 6.585, 0.0], [-11.424, 0.0, 0.0], [0.0, 0.0, 56.0]], "symbols": "O Ti O O Ti O O Ti O O Ti O O Pb Ti O O O O Ti Pb O O Ti O O Ti O O Ti O O Ti O O Pb Ti O O O O Ti Pb O O Ti O O Ti O O Ti O O Ti O O Pb Ti O O O O Ti Pb O O Ti O O Ti O O Ti O O Ti O O Pb Ti O O O O Ti Pb O O Ti O O Ti O O Ti O O Ti O O Pb Ti O O O O Ti Pb O O Ti O O Ti O O Ti O O Ti O O Pb Ti O O O O Ti Pb O B B B As As As As B B B B As As As As B B B B As As As As B B B B As As As As B B B B As As As As B B B B As As As As B B B B As As As As B B B B As As As As B B B B As As As As B B B B As As As As B B B B As As As As B B B B As As As As B B B B As As As As B B B B As As As As B B B B As As As As B B B B As As As As B", "substrate_atoms": 132, "positions_from_the_learned_potential_A": [[-6.66, 0.89, 6.65], [-6.66, 5.83, 7.37], [-6.66, 3.87, 7.13], [-4.76, 5.77, 7.67], [-6.66, 2.3, 7.93], [-4.76, 1.98, 8.51], [-6.66, 6.56, 9.13], [-4.76, 6.42, 9.54], [-6.66, 2.86, 9.92], [-4.76, 4.82, 10.26], [-4.76, 2.9, 10.39], [-4.76, 0.94, 11.05], [-4.76, 3.15, 12.21], [-6.66, 4.88, 12.46], [-4.76, 1.28, 13.0], [-6.66, 1.48, 13.28], [-4.76, 6.07, 13.48], [-6.66, 4.05, 14.65], [-4.76, 2.05, 14.85], [-6.66, 2.26, 15.14], [-4.76, 5.24, 15.67], [-6.66, 0.38, 15.92], [-6.66, 2.64, 17.1], [-6.66, 0.67, 17.72], [-6.66, 5.33, 18.01], [-4.76, 0.75, 18.12], [-6.66, 3.7, 18.69], [-4.76, 3.44, 19.15], [-6.66, 1.62, 19.6], [-4.76, 1.36, 20.06], [-6.66, 4.31, 20.62], [-4.76, 6.31, 20.74], [-4.76, 4.39, 21.03], [-4.75, 2.4, 21.69], [-4.85, 4.64, 22.85], [-6.63, 6.38, 23.07], [-4.77, 2.7, 23.58], [-6.65, 2.89, 23.88], [-4.67, 0.98, 24.15], [-6.69, 5.65, 25.47], [-4.85, 3.42, 25.58], [-6.71, 3.87, 25.61], [-4.58, 0.4, 26.67], [-7.42, 3.35, 27.27], [-2.85, 0.89, 6.65], [-2.85, 5.83, 7.37], [-2.85, 3.87, 7.13], [-0.95, 5.77, 7.67], [-2.85, 2.3, 7.93], [-0.95, 1.98, 8.51], [-2.85, 6.56, 9.13], [-0.95, 6.42, 9.54], [-2.85, 2.86, 9.92], [-0.95, 4.82, 10.26], [-0.95, 2.9, 10.39], [-0.95, 0.94, 11.05], [-0.95, 3.15, 12.21], [-2.86, 4.88, 12.46], [-0.95, 1.28, 13.0], [-2.86, 1.48, 13.28], [-0.95, 6.07, 13.48], [-2.86, 4.05, 14.65], [-0.95, 2.05, 14.85], [-2.86, 2.26, 15.14], [-0.95, 5.24, 15.67], [-2.86, 0.38, 15.92], [-2.86, 2.64, 17.1], [-2.86, 0.67, 17.72], [-2.86, 5.33, 18.01], [-0.95, 0.75, 18.12], [-2.86, 3.7, 18.69], [-0.95, 3.44, 19.15], [-2.86, 1.62, 19.6], [-0.95, 1.36, 20.06], [-2.86, 4.31, 20.62], [-0.95, 6.31, 20.74], [-0.95, 4.39, 21.03], [-0.98, 2.41, 21.68], [-0.89, 4.65, 22.85], [-2.83, 6.12, 23.44], [-0.96, 2.71, 23.58], [-2.87, 3.1, 23.96], [-1.01, 0.98, 24.12], [-2.85, 5.45, 25.87], [-0.89, 3.45, 25.54], [-2.89, 3.55, 25.8], [-1.02, 0.46, 26.77], [-2.84, 2.01, 26.77], [-10.47, 0.89, 6.65], [-10.47, 5.83, 7.37], [-10.47, 3.87, 7.13], [-8.57, 5.77, 7.67], [-10.47, 2.3, 7.93], [-8.57, 1.98, 8.51], [-10.47, 6.56, 9.13], [-8.56, 6.42, 9.54], [-10.47, 2.86, 9.92], [-8.56, 4.82, 10.26], [-8.57, 2.9, 10.39], [-8.57, 0.94, 11.05], [-8.57, 3.15, 12.21], [-10.47, 4.88, 12.46], [-8.57, 1.28, 13.0], [-10.47, 1.48, 13.28], [-8.57, 6.07, 13.48], [-10.47, 4.05, 14.65], [-8.57, 2.05, 14.85], [-10.47, 2.26, 15.14], [-8.57, 5.24, 15.67], [-10.47, 0.38, 15.92], [-10.47, 2.64, 17.1], [-10.47, 0.67, 17.72], [-10.47, 5.33, 18.01], [-8.57, 0.75, 18.12], [-10.47, 3.7, 18.69], [-8.57, 3.44, 19.15], [-10.47, 1.62, 19.6], [-8.57, 1.36, 20.06], [-10.47, 4.31, 20.62], [-8.57, 6.31, 20.74], [-8.57, 4.39, 21.03], [-8.57, 2.43, 21.63], [-8.54, 4.7, 22.8], [-10.49, 6.38, 23.08], [-8.57, 2.73, 23.51], [-10.5, 2.95, 23.85], [-8.6, 0.98, 24.05], [-10.38, 5.66, 25.58], [-8.57, 3.71, 25.13], [-10.46, 3.86, 25.59], [-8.53, 0.31, 26.39], [-9.84, 3.0, 27.13], [-2.23, 4.95, 49.35], [-4.98, 6.53, 49.35], [-2.23, 1.54, 49.35], [-4.18, 1.74, 49.18], [-1.09, 6.53, 49.18], [-4.18, 4.74, 49.17], [-1.24, 3.24, 49.13], [-1.23, 6.53, 47.04], [-4.1, 1.6, 47.04], [-1.24, 3.24, 46.98], [-4.1, 4.88, 47.04], [-3.15, 3.24, 46.31], [-6.0, 4.88, 46.31], [-3.14, 6.53, 46.34], [-6.0, 1.6, 46.31], [-6.0, 4.88, 44.26], [-3.15, 3.24, 44.26], [-6.0, 1.59, 44.26], [-3.15, 6.53, 44.26], [-2.2, 4.88, 43.55], [-5.05, 6.53, 43.55], [-2.2, 1.59, 43.55], [-5.05, 3.23, 43.55], [-5.05, 6.53, 41.49], [-2.2, 4.88, 41.49], [-5.05, 3.24, 41.49], [-2.2, 1.59, 41.49], [-1.24, 6.53, 40.77], [-4.1, 1.59, 40.77], [-1.24, 3.23, 40.77], [-4.1, 4.88, 40.77], [-4.1, 1.59, 38.71], [-1.24, 6.53, 38.71], [-4.1, 4.88, 38.71], [-1.24, 3.24, 38.71], [-6.0, 4.88, 38.0], [-3.15, 3.23, 38.0], [-6.0, 1.59, 38.0], [-3.15, 6.53, 38.0], [-3.15, 3.24, 35.93], [-0.29, 1.59, 35.93], [-3.15, 6.53, 35.93], [-0.29, 4.88, 35.93], [-5.05, 6.53, 35.22], [-2.2, 4.88, 35.22], [-5.05, 3.23, 35.22], [-2.2, 1.59, 35.22], [-2.16, 4.88, 33.18], [-5.07, 6.55, 33.18], [-2.19, 1.59, 33.13], [-5.05, 3.22, 33.19], [-4.1, 1.59, 32.42], [-1.24, 6.52, 32.43], [-4.09, 4.89, 32.59], [-1.24, 3.24, 32.4], [-1.19, 6.49, 30.37], [-4.19, 1.6, 30.32], [-1.22, 3.28, 30.29], [-4.1, 4.89, 30.65], [-3.17, 3.27, 29.67], [-0.32, 1.58, 29.56], [-3.14, 6.53, 29.71], [-0.27, 4.91, 29.46], [-4.14, 4.88, 28.92], [-7.94, 1.65, 49.35], [-10.69, 3.24, 49.35], [-7.94, 4.83, 49.35], [-9.89, 5.03, 49.18], [-6.8, 3.24, 49.18], [-9.89, 1.45, 49.17], [-6.95, 6.54, 49.13], [-6.94, 3.24, 47.04], [-9.82, 4.89, 47.04], [-6.95, 6.53, 46.98], [-9.81, 1.58, 47.04], [-8.86, 6.53, 46.31], [-0.29, 1.59, 46.31], [-8.86, 3.24, 46.34], [-0.29, 4.89, 46.31], [-0.29, 1.59, 44.26], [-8.86, 6.53, 44.26], [-0.29, 4.88, 44.26], [-8.86, 3.24, 44.26], [-7.91, 1.59, 43.55], [-10.76, 3.23, 43.55], [-7.91, 4.88, 43.55], [-10.76, 6.53, 43.55], [-10.76, 3.24, 41.49], [-7.91, 1.59, 41.49], [-10.76, 6.53, 41.49], [-7.91, 4.88, 41.49], [-6.96, 3.23, 40.77], [-9.81, 4.88, 40.77], [-6.96, 6.53, 40.77], [-9.81, 1.59, 40.77], [-9.81, 4.88, 38.71], [-6.96, 3.24, 38.71], [-9.81, 1.59, 38.71], [-6.96, 6.53, 38.71], [-0.29, 1.59, 38.0], [-8.86, 6.53, 38.0], [-0.29, 4.88, 38.0], [-8.86, 3.23, 38.0], [-8.86, 6.53, 35.93], [-6.0, 4.88, 35.93], [-8.86, 3.24, 35.93], [-6.0, 1.59, 35.93], [-10.76, 3.23, 35.22], [-7.91, 1.59, 35.22], [-10.76, 6.53, 35.22], [-7.91, 4.88, 35.22], [-7.92, 1.58, 33.15], [-10.77, 3.23, 33.14], [-7.91, 4.88, 33.14], [-10.76, 6.52, 33.16], [-9.82, 4.88, 32.43], [-6.93, 3.22, 32.45], [-9.82, 1.57, 32.43], [-6.96, 6.53, 32.42], [-6.9, 3.18, 30.38], [-9.84, 4.91, 30.36], [-6.95, 6.56, 30.34], [-9.84, 1.54, 30.35], [-8.86, 6.5, 29.55], [-5.99, 4.88, 29.72], [-8.84, 3.23, 29.79], [-6.03, 1.57, 29.48], [-8.67, 3.21, 27.79]], "relaxed_positions_A": [[-6.66, 0.89, 6.65], [-6.66, 5.83, 7.37], [-6.66, 3.87, 7.13], [-4.76, 5.77, 7.67], [-6.66, 2.3, 7.93], [-4.76, 1.98, 8.51], [-6.66, 6.56, 9.13], [-4.76, 6.42, 9.54], [-6.66, 2.86, 9.92], [-4.76, 4.82, 10.26], [-4.76, 2.9, 10.39], [-4.76, 0.94, 11.05], [-4.76, 3.15, 12.21], [-6.66, 4.88, 12.46], [-4.76, 1.28, 13.0], [-6.66, 1.48, 13.28], [-4.76, 6.07, 13.48], [-6.66, 4.05, 14.65], [-4.76, 2.05, 14.85], [-6.66, 2.26, 15.14], [-4.76, 5.24, 15.67], [-6.66, 0.38, 15.92], [-6.66, 2.64, 17.1], [-6.66, 0.67, 17.72], [-6.66, 5.33, 18.01], [-4.76, 0.75, 18.12], [-6.66, 3.7, 18.69], [-4.76, 3.44, 19.15], [-6.66, 1.62, 19.6], [-4.76, 1.36, 20.06], [-6.66, 4.31, 20.62], [-4.76, 6.31, 20.74], [-4.76, 4.39, 21.03], [-4.75, 2.4, 21.67], [-4.85, 4.63, 22.85], [-6.65, 6.38, 23.06], [-4.78, 2.71, 23.58], [-6.66, 2.9, 23.89], [-4.68, 0.98, 24.13], [-6.69, 5.64, 25.44], [-4.86, 3.37, 25.59], [-6.72, 3.86, 25.62], [-4.61, 0.54, 26.59], [-7.44, 3.43, 27.31], [-2.85, 0.89, 6.65], [-2.85, 5.83, 7.37], [-2.85, 3.87, 7.13], [-0.95, 5.77, 7.67], [-2.85, 2.3, 7.93], [-0.95, 1.98, 8.51], [-2.85, 6.56, 9.13], [-0.95, 6.42, 9.54], [-2.85, 2.86, 9.92], [-0.95, 4.82, 10.26], [-0.95, 2.9, 10.39], [-0.95, 0.94, 11.05], [-0.95, 3.15, 12.21], [-2.86, 4.88, 12.46], [-0.95, 1.28, 13.0], [-2.86, 1.48, 13.28], [-0.95, 6.07, 13.48], [-2.86, 4.05, 14.65], [-0.95, 2.05, 14.85], [-2.86, 2.26, 15.14], [-0.95, 5.24, 15.67], [-2.86, 0.38, 15.92], [-2.86, 2.64, 17.1], [-2.86, 0.67, 17.72], [-2.86, 5.33, 18.01], [-0.95, 0.75, 18.12], [-2.86, 3.7, 18.69], [-0.95, 3.44, 19.15], [-2.86, 1.62, 19.6], [-0.95, 1.36, 20.06], [-2.86, 4.31, 20.62], [-0.95, 6.31, 20.74], [-0.95, 4.39, 21.03], [-0.98, 2.41, 21.67], [-0.89, 4.64, 22.84], [-2.83, 6.1, 23.5], [-0.97, 2.71, 23.59], [-2.88, 3.11, 23.97], [-1.0, 1.0, 24.12], [-2.95, 5.44, 25.88], [-0.9, 3.51, 25.52], [-2.88, 3.55, 25.81], [-1.01, 0.39, 26.89], [-2.81, 1.99, 26.78], [-10.47, 0.89, 6.65], [-10.47, 5.83, 7.37], [-10.47, 3.87, 7.13], [-8.57, 5.77, 7.67], [-10.47, 2.3, 7.93], [-8.57, 1.98, 8.51], [-10.47, 6.56, 9.13], [-8.56, 6.42, 9.54], [-10.47, 2.86, 9.92], [-8.56, 4.82, 10.26], [-8.57, 2.9, 10.39], [-8.57, 0.94, 11.05], [-8.57, 3.15, 12.21], [-10.47, 4.88, 12.46], [-8.57, 1.28, 13.0], [-10.47, 1.48, 13.28], [-8.57, 6.07, 13.48], [-10.47, 4.05, 14.65], [-8.57, 2.05, 14.85], [-10.47, 2.26, 15.14], [-8.57, 5.24, 15.67], [-10.47, 0.38, 15.92], [-10.47, 2.64, 17.1], [-10.47, 0.67, 17.72], [-10.47, 5.33, 18.01], [-8.57, 0.75, 18.12], [-10.47, 3.7, 18.69], [-8.57, 3.44, 19.15], [-10.47, 1.62, 19.6], [-8.57, 1.36, 20.06], [-10.47, 4.31, 20.62], [-8.57, 6.31, 20.74], [-8.57, 4.39, 21.03], [-8.58, 2.43, 21.62], [-8.54, 4.69, 22.8], [-10.51, 6.4, 23.11], [-8.57, 2.74, 23.52], [-10.5, 2.95, 23.87], [-8.6, 0.99, 24.04], [-10.35, 5.68, 25.55], [-8.58, 3.69, 25.15], [-10.46, 3.87, 25.59], [-8.52, 0.31, 26.4], [-9.87, 3.06, 27.17], [-2.22, 4.93, 49.39], [-4.97, 6.52, 49.39], [-2.22, 1.53, 49.38], [-4.16, 1.72, 49.21], [-1.08, 6.52, 49.21], [-4.17, 4.73, 49.21], [-1.23, 3.23, 49.17], [-1.22, 6.52, 47.07], [-4.09, 1.59, 47.07], [-1.23, 3.23, 47.02], [-4.09, 4.86, 47.07], [-3.13, 3.23, 46.35], [-5.98, 4.87, 46.35], [-3.13, 6.52, 46.37], [-5.99, 1.58, 46.35], [-5.99, 4.87, 44.3], [-3.13, 3.22, 44.3], [-5.99, 1.58, 44.3], [-3.13, 6.52, 44.3], [-2.18, 4.87, 43.59], [-5.04, 6.52, 43.59], [-2.18, 1.58, 43.59], [-5.04, 3.22, 43.59], [-5.04, 6.52, 41.52], [-2.18, 4.87, 41.52], [-5.04, 3.22, 41.52], [-2.18, 1.58, 41.52], [-1.23, 6.52, 40.81], [-4.09, 1.58, 40.81], [-1.23, 3.22, 40.81], [-4.09, 4.87, 40.81], [-4.09, 1.58, 38.74], [-1.23, 6.52, 38.74], [-4.09, 4.87, 38.74], [-1.23, 3.22, 38.74], [-5.99, 4.87, 38.03], [-3.13, 3.22, 38.03], [-5.99, 1.58, 38.03], [-3.13, 6.52, 38.03], [-3.13, 3.22, 35.96], [-0.28, 1.58, 35.96], [-3.13, 6.52, 35.96], [-0.28, 4.87, 35.96], [-5.04, 6.52, 35.25], [-2.18, 4.87, 35.25], [-5.04, 3.22, 35.25], [-2.18, 1.58, 35.25], [-2.15, 4.87, 33.21], [-5.05, 6.54, 33.2], [-2.18, 1.58, 33.17], [-5.04, 3.2, 33.21], [-4.08, 1.58, 32.46], [-1.23, 6.51, 32.47], [-4.08, 4.87, 32.63], [-1.22, 3.23, 32.43], [-1.17, 6.49, 30.4], [-4.17, 1.58, 30.36], [-1.18, 3.27, 30.32], [-4.08, 4.87, 30.68], [-3.14, 3.25, 29.72], [-0.29, 1.57, 29.59], [-3.12, 6.51, 29.73], [-0.25, 4.9, 29.51], [-4.12, 4.86, 28.96], [-7.93, 1.64, 49.39], [-10.68, 3.23, 49.39], [-7.93, 4.82, 49.38], [-9.88, 5.02, 49.21], [-6.79, 3.23, 49.21], [-9.88, 1.44, 49.21], [-6.94, 6.52, 49.17], [-6.93, 3.23, 47.07], [-9.8, 4.88, 47.07], [-6.94, 6.52, 47.02], [-9.8, 1.57, 47.07], [-8.84, 6.52, 46.35], [-0.27, 1.58, 46.35], [-8.84, 3.23, 46.37], [-0.27, 4.88, 46.35], [-0.28, 1.58, 44.3], [-8.85, 6.52, 44.3], [-0.28, 4.87, 44.3], [-8.85, 3.22, 44.3], [-7.89, 1.58, 43.59], [-10.75, 3.22, 43.59], [-7.89, 4.87, 43.59], [-10.75, 6.52, 43.59], [-10.75, 3.22, 41.52], [-7.89, 1.58, 41.52], [-10.75, 6.52, 41.52], [-7.89, 4.87, 41.52], [-6.94, 3.22, 40.81], [-9.8, 4.87, 40.81], [-6.94, 6.52, 40.81], [-9.8, 1.58, 40.81], [-9.8, 4.87, 38.74], [-6.94, 3.22, 38.74], [-9.8, 1.58, 38.74], [-6.94, 6.52, 38.74], [-0.28, 1.58, 38.03], [-8.85, 6.52, 38.03], [-0.28, 4.87, 38.03], [-8.85, 3.22, 38.03], [-8.85, 6.52, 35.96], [-5.99, 4.87, 35.96], [-8.85, 3.22, 35.96], [-5.99, 1.58, 35.96], [-10.75, 3.22, 35.25], [-7.89, 1.58, 35.25], [-10.75, 6.52, 35.25], [-7.89, 4.87, 35.25], [-7.9, 1.57, 33.18], [-10.75, 3.22, 33.17], [-7.9, 4.87, 33.18], [-10.75, 6.51, 33.19], [-9.81, 4.87, 32.46], [-6.93, 3.22, 32.48], [-9.81, 1.56, 32.46], [-6.94, 6.51, 32.46], [-6.88, 3.17, 30.42], [-9.81, 4.9, 30.38], [-6.93, 6.56, 30.38], [-9.81, 1.53, 30.39], [-8.83, 6.49, 29.58], [-5.98, 4.87, 29.76], [-8.82, 3.22, 29.82], [-6.01, 1.56, 29.52], [-8.68, 3.24, 27.82]], "largest_force_eV_per_A": 0.071}, "notes_on_the_results": {"warnings": ["The slab of PbTi₃O₇ carries a field, by which its levels are put 0.22 eV lower at the interface than in its middle. The values are less sure for that.", "The slab of BAs carries a field, by which its levels are put 0.42 eV higher at the interface than in its middle. The values are less sure for that.", "Alone, the slab of BAs has states deep in its gap, as a face that isn't fully reconstructed does. Its bare levels, the dipole and the work may therefore be far from a real surface's, and so may the line-up where the crystals hardly bond.", "The joined cell has rearranged, moving an atom of O in PbTi₃O₇ by 1.9 Å and an atom of B in BAs by 2.3 Å, and another search could end elsewhere.", "Alone, the slab of BAs has rearranged, moving an atom of B by 2.3 Å, much as in the joined cell. Its bare levels are that slab's, and the work is measured against it."]}, "run_times": ["structure search with the learned potential PET-MAD and D3 (260 atoms): 999 s on 16 vCPUs (AMD EPYC).", "r²SCAN+rVV10 potentials and edges of a bulk crystal in our DFT code, 2 runs (2 to 22 atoms): 4 to 18 s each on 16 vCPUs (AMD EPYC).", "HSE06 band edges of a bulk crystal in our DFT code (22 atoms): 10 s on 60 vCPUs (AMD EPYC).", "HSE06 band edges of a bulk crystal in our DFT code (2 atoms): 8 s on 16 vCPUs (Intel Xeon).", "r²SCAN+rVV10 relaxation of a slab in our DFT code, 7 runs (128 to 260 atoms): 141 to 1,468 s each on 16 vCPUs (AMD EPYC).", "r²SCAN+rVV10 single point of a slab in our DFT code, 7 runs (128 to 260 atoms): 61 to 497 s each on 16 vCPUs (AMD EPYC, Intel Xeon)."]}